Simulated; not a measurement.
{"property": "how strain changes a point defect's energies", "host": "α-Al2O3", "formula": "Al2O3", "defect": "Ca on a site of Al", "symbol": "Ca_Al", "method": "Plane-wave PAW DFT, in a supercell of 190 sites with one k-point away from Γ, Gaussian smearing of 0.01 eV and no symmetry, at 0 K and without vibrations, dispersion or spin–orbit coupling. Each charge starts from its own lowest site, structure and spin, which a search of many sites, rebonded shapes and random moves had found in r²SCAN and HSE06, without strain and with an older build. HSE06 relaxed the atoms to 0.005 eV/Å without strain, and to 0.01 at each strain of the series. DD-r²SCAN and r²SCAN each moved the atoms again, without strain. Each method has its own lattice and elastic constants, and its cutoff's middle is 510 eV in HSE06, 570 eV in DD-r²SCAN and 570 eV in r²SCAN. DD-r²SCAN is a dielectric-dependent global hybrid on r²SCAN, whose 32.2% of exact exchange is the inverse of r²SCAN's optical permittivity. G₀W₀ gives only the slope of the host's gap, on r²SCAN's orbitals and lattice and among 4×4×4 k-points. Each relaxed cell was searched for lower electronic states, with an open shell's net spin held. A strained one starts from the unstrained structure and magnetic order, so another form may come lower under strain. Dipoles come from the stress less the perfect supercell's, averaged over the defect's own symmetry. Charged formation energies have Kumagai and Oba's correction, with r²SCAN's static permittivity and its slope in the strain. Their dipoles take the band edge's own slope, in place of the program's estimated offset.", "known_error": "Against measurements, and as a share of their mean size, HSE06 missed the volumes of 12 dopants in Si, Ge, GaAs and diamond by 20% on average, the pressure shifts of 16 levels in Si, Ge, GaAs and InP by 19%, and the traceless dipoles of 6 defects in Si and diamond by 26%, with every clear sign right. Most of those levels' shifts are largely the band's own. No other host was checked, and so no oxide or nitride.", "definitions": "Strain and stress are positive in tension. The conventional cell's a lies along x and its b in the plane of x and y, and tensors are listed as xx, yy, zz, yz, xz and xy. The elastic dipole is minus the formation energy's slope in the strain, with the atoms' chemical potentials fixed. The relaxation volume is that energy's slope in the pressure, where 1 Å³ is 6.24 meV/GPa. It's the crystal's change of volume at a fixed number of sites. An atom's listed neighbours are only its nearest, and may leave out bonds that are over about a tenth longer. A charged defect's values depend on where its electrons go, and have the Fermi level tied to the valence band's top unless they name the conduction band. Where a strain splits either edge, dipoles and slopes take its mean, while the series takes the highest valence state and the lowest conduction one. Under biaxial strain the crystal is a film on the named plane with a free face, and under uniaxial stress a bar along the named direction with free sides, both by linear elasticity. Slopes are for the printed orientation under each equivalent plane or direction. The series takes at each sign the one that lowers the energy most, as if the defect could turn. Each charge is oriented and turned by itself, so the difference of two charges' printed slopes needn't be a level's. The values hold only for the printed form and its copies under the host's symmetry. Any form on an unlike site or along an unlike bond wasn't strained, though it can lie close in energy and have slopes of the other sign.", "notes": ["By the search it can also take the charge +2, at which it wasn't strained.", "All the methods share a supercell and k-point that needn't have the host's symmetry. Where an unpaired electron has nearly equal orbitals to choose from, that can pick one or turn the dipole."], "host_crystal": {"space_group": "R-3c", "a_b_c_Å": {"HSE06": [4.753, 4.753, 12.98], "DD-r²SCAN": [4.719, 4.719, 12.89], "r²SCAN": [4.759, 4.759, 12.996]}, "volume_per_atom_Å3": {"HSE06": 8.46, "DD-r²SCAN": 8.29, "r²SCAN": 8.5}, "bulk_modulus_GPa": {"HSE06": 258, "DD-r²SCAN": 277, "r²SCAN": 255}, "elastic_constants_in_HSE06_GPa": {"C11": 500, "C12": 166, "C13": 121, "C14": 21, "C24": -21, "C33": 503, "C44": 150, "C56": 21, "C66": 167}, "band_gap_eV": {"HSE06": 8.17, "DD-r²SCAN": 10.51, "r²SCAN": 7.15}, "gap_under_pressure_meV_per_GPa": {"HSE06": 51.3, "DD-r²SCAN": 50.2, "r²SCAN": 49.6, "G₀W₀": 56.8}, "dipole_to_add_per_unit_charge_for_the_conduction_band_in_HSE06_eV": [17.6, 17.6, 5.3, 0.0, 0.0, 0.0]}, "states": [{"charge": 1, "net_spin_μB": 2, "structure_in_HSE06": {"point_group_within_0.04_Å": "1", "in_words": "One Ca has 6 O at 2.07 to 2.29 Å and 4 Al at 2.88 to 2.92 Å, and lies 0.31 Å from a site of Al, which in the perfect crystal has 6 neighbours at a mean 1.91 Å. The host's other largest moves are O by 0.46 Å and O by 0.45 Å. The largest moments, in μB, are 0.44 on O, 0.43 on O, 0.41 on O and 0.40 on O.", "nearest_atoms_Å": ["Ca 0.00 0.00 0.00", "O -1.11 -1.65 0.58", "O 2.05 -0.24 0.60", "O -0.94 1.85 0.59", "O 0.70 1.30 -1.71", "O 0.75 -1.35 -1.69", "O -1.56 -0.06 -1.68", "Al -0.03 2.74 -0.90", "Al -0.05 -0.05 -2.89", "Al 2.35 -1.46 -0.89", "Al -2.42 -1.43 -0.80", "O -0.81 3.97 0.47", "O 3.83 -1.41 0.46"]}, "Bader_charges_and_volumes_in_HSE06": "Ca +1.56 e and 9.8 Å³; the perfect host's Al +2.59 e and 3.1 Å³; the perfect host's O -1.72 e and 12.0 Å³", "elastic_dipole_eV": {"HSE06": [20.5, 17.7, 26.9, -1.3, 0.4, 2.2], "DD-r²SCAN": [21.8, 18.8, 27.7, -1.5, 0.2, 2.5], "r²SCAN": [19.6, 18.1, 24.4, -0.9, -0.1, 1.7]}, "relaxation_volume_Å3": {"HSE06": 13.6, "DD-r²SCAN": 13.3, "r²SCAN": 13.0}, "relaxation_volume_with_the_Fermi_level_at_the_conduction_band_Å3": {"HSE06": 21.8, "DD-r²SCAN": 21.3, "r²SCAN": 21.0}, "slopes_of_the_formation_energy": {"meV_per_%_of_biaxial_strain": {"(0 0 1)": {"HSE06": -253, "DD-r²SCAN": -273, "r²SCAN": -261}}, "meV_per_%_of_strain_under_uniaxial_stress": {"[1 0 0]": {"HSE06": -109, "DD-r²SCAN": -118, "r²SCAN": -103}, "[0 1 0]": {"HSE06": -54, "DD-r²SCAN": -58, "r²SCAN": -67}, "[1 1 0]": {"HSE06": -102, "DD-r²SCAN": -113, "r²SCAN": -105}}}}, {"charge": 0, "net_spin_μB": 1, "structure_in_HSE06": {"point_group_within_0.04_Å": "1", "in_words": "One Ca has 6 O at 2.07 to 2.31 Å and 4 Al at 2.87 to 2.92 Å, and lies 0.30 Å from a site of Al, which in the perfect crystal has 6 neighbours at a mean 1.91 Å. The host's other largest moves are O by 0.48 Å. The largest moments, in μB, are 0.43 on O and 0.42 on O.", "nearest_atoms_Å": ["Ca 0.00 0.00 0.00", "O -1.05 -1.69 0.59", "O 1.97 -0.20 0.60", "O -0.87 1.86 0.61", "O 0.76 1.29 -1.70", "O -1.51 -0.09 -1.69", "O 0.82 -1.36 -1.68", "Al 0.05 2.73 -0.88", "Al 0.03 -0.07 -2.87", "Al -2.35 -1.46 -0.79", "Al 2.42 -1.44 -0.78", "O -0.74 3.97 0.47"]}, "Bader_charges_and_volumes_in_HSE06": "Ca +1.54 e and 9.7 Å³", "elastic_dipole_eV": {"HSE06": [24.5, 19.5, 18.0, -0.2, 1.3, -0.1], "DD-r²SCAN": [26.1, 20.7, 18.5, -0.1, 1.2, 0.0], "r²SCAN": [23.4, 20.0, 16.4, -0.5, 0.8, 0.4]}, "relaxation_volume_Å3": {"HSE06": 12.8, "DD-r²SCAN": 12.5, "r²SCAN": 12.4}, "slopes_of_the_formation_energy": {"meV_per_%_of_biaxial_strain": {"(0 0 1)": {"HSE06": -353, "DD-r²SCAN": -379, "r²SCAN": -357}}, "meV_per_%_of_strain_under_uniaxial_stress": {"[1 0 0]": {"HSE06": -157, "DD-r²SCAN": -168, "r²SCAN": -148}, "[0 1 0]": {"HSE06": -110, "DD-r²SCAN": -118, "r²SCAN": -112}, "[1 1 0]": {"HSE06": -105, "DD-r²SCAN": -114, "r²SCAN": -118}}}}, {"charge": -1, "net_spin_μB": 0, "structure_in_HSE06": {"point_group_within_0.1_Å": "3", "in_words": "One Ca has 3 O at 2.07 Å, 3 O at 2.28 Å and 4 Al at 2.84 to 2.87 Å, and lies 0.26 Å from a site of Al, which in the perfect crystal has 6 neighbours at a mean 1.91 Å. The host's other largest moves are O by 0.32 Å, O by 0.32 Å and O by 0.32 Å.", "nearest_atoms_Å": ["Ca 0.00 0.00 0.00", "O -1.10 -1.64 0.62", "O 1.97 -0.13 0.62", "O -0.87 1.77 0.62", "O 0.81 -1.31 -1.68", "O 0.73 1.36 -1.68", "O -1.54 -0.05 -1.68", "Al 0.00 0.00 -2.84", "Al 2.40 -1.37 -0.76", "Al -0.01 2.76 -0.76", "Al -2.39 -1.39 -0.76"]}, "Bader_charges_and_volumes_in_HSE06": "Ca +1.53 e and 9.5 Å³", "elastic_dipole_eV": {"HSE06": [26.1, 26.1, 10.1, 0.0, 0.0, 0.0], "DD-r²SCAN": [27.8, 27.8, 10.6, 0.0, 0.0, 0.0], "r²SCAN": [25.9, 25.9, 9.4, 0.0, 0.0, 0.0]}, "relaxation_volume_Å3": {"HSE06": 12.7, "DD-r²SCAN": 12.5, "r²SCAN": 12.6}, "relaxation_volume_with_the_Fermi_level_at_the_conduction_band_Å3": {"HSE06": 4.5, "DD-r²SCAN": 4.5, "r²SCAN": 4.6}, "slopes_of_the_formation_energy": {"meV_per_%_of_biaxial_strain": {"(0 0 1)": {"HSE06": -473, "DD-r²SCAN": -505, "r²SCAN": -473}}, "meV_per_%_of_strain_under_uniaxial_stress": {"[1 0 0], [0 1 0], [1 1 0]": {"HSE06": -166, "DD-r²SCAN": -178, "r²SCAN": -167}}}}], "levels": [{"transition": "(+1/0)", "above_the_valence_band_eV": {"HSE06": 0.64, "DD-r²SCAN": 1.57, "r²SCAN": 0.09}, "growth_of_its_distance_from_the_valence_band_meV_per_GPa": {"HSE06": -5, "DD-r²SCAN": -5, "r²SCAN": -4}, "growth_of_its_distance_from_the_conduction_band_meV_per_GPa": {"HSE06": 56, "DD-r²SCAN": 55, "r²SCAN": 53}}, {"transition": "(0/-1)", "above_the_valence_band_eV": {"HSE06": 0.99, "DD-r²SCAN": 1.93, "r²SCAN": 0.42}, "growth_of_its_distance_from_the_valence_band_meV_per_GPa": {"HSE06": -1, "DD-r²SCAN": 0, "r²SCAN": 1}, "growth_of_its_distance_from_the_conduction_band_meV_per_GPa": {"HSE06": 52, "DD-r²SCAN": 50, "r²SCAN": 49}}], "agreement_of_the_methods": "Each of the defect's volumes and slopes has 3 methods. Of the 18 that aren't close to zero, they agree on every sign, and their range is a median 7% of the largest size. They agree on the order of the charges' volumes.", "series_in_HSE06": {"hydrostatic_pressure": {"volume_change_%": [-1.5, 0.0, 1.5], "pressure_GPa": [3.99, 0.0, -3.74], "band_gap_eV": [8.369, 8.17, 7.973], "charge_+1": {"change_in_formation_energy_meV": [329, 0, -327], "the_same_at_the_conduction_band_meV": [528, 0, -524], "mean_distance_from_Ca_to_its_6_nearest_O_Å": [2.191, 2.202, 2.213]}, "charge_0": {"change_in_formation_energy_meV": [310, 0, -307], "mean_distance_from_Ca_to_its_6_nearest_O_Å": [2.179, 2.189, 2.199]}, "charge_-1": {"change_in_formation_energy_meV": [308, 0, -303], "mean_distance_from_Ca_to_its_6_nearest_O_Å": [2.165, 2.175, 2.185]}, "(+1/0)_above_the_valence_band_eV": [0.626, 0.645, 0.665], "(0/-1)_above_the_valence_band_eV": [0.991, 0.993, 0.997]}, "biaxial_strain_on_(0 0 1)": {"strain_%": [-2.0, -1.0, 0.0, 1.0, 2.0], "stress_GPa": [-13.01, -6.29, 0.0, 5.88, 11.37], "volume_change_per_unit_strain": 1.52, "band_gap_eV": [8.594, 8.408, 8.17, 7.843, 7.519], "rise_of_the_valence_top_beyond_its_mean_slope_meV": [222, 88, 0, -2, -6], "charge_+1": {"change_in_formation_energy_meV": [720, 338, 0, -255, -516], "the_same_at_the_conduction_band_meV": [1144, 576, 0, -582, -1167], "mean_distance_from_Ca_to_its_6_nearest_O_Å": [2.172, 2.187, 2.202, 2.218, 2.234]}, "charge_0": {"change_in_formation_energy_meV": [709, 354, 0, -353, -704], "mean_distance_from_Ca_to_its_6_nearest_O_Å": [2.158, 2.174, 2.189, 2.205, 2.221]}, "charge_-1": {"change_in_formation_energy_meV": [734, 388, 0, -468, -928], "mean_distance_from_Ca_to_its_6_nearest_O_Å": [2.143, 2.159, 2.175, 2.191, 2.207]}, "(+1/0)_above_the_valence_band_eV": [0.633, 0.66, 0.645, 0.547, 0.457], "(0/-1)_above_the_valence_band_eV": [1.018, 1.027, 0.993, 0.877, 0.769]}, "uniaxial_stress_along_[1 0 0]_unless_another_is_named": {"strain_%": [-1.0, 0.0, 1.0], "stress_GPa": [-4.3, 0.0, 4.23], "volume_change_per_unit_strain": 0.53, "band_gap_eV": [8.242, 8.17, 8.053], "rise_of_the_valence_top_beyond_its_mean_slope_meV": [40, 0, 0], "charge_+1": {"direction": ["[0 1 0]", null, "[1 0 0]"], "change_in_formation_energy_meV": [91, 0, -111], "the_same_at_the_conduction_band_meV": [163, 0, -228], "mean_distance_from_Ca_to_its_6_nearest_O_Å": [2.197, 2.202, 2.209]}, "charge_0": {"direction": ["[1 1 0]", null, "[1 0 0]"], "change_in_formation_energy_meV": [102, 0, -158], "mean_distance_from_Ca_to_its_6_nearest_O_Å": [2.185, 2.189, 2.194]}, "charge_-1": {"change_in_formation_energy_meV": [124, 0, -167], "mean_distance_from_Ca_to_its_6_nearest_O_Å": [2.169, 2.175, 2.18]}, "(+1/0)_above_the_valence_band_eV": [0.655, 0.645, 0.597], "(0/-1)_above_the_valence_band_eV": [1.016, 0.993, 0.985]}}, "run_times": ["HSE06 relaxation and search for lower states of the perfect supercell, in the DFT code (190 atoms): 35 s on one H200.", "HSE06 relaxation and search for lower states, in the DFT code, 3 runs (190 atoms): 32 to 41 s each on one H100.", "HSE06 relaxations and searches for lower states under strain of the perfect supercell, in the DFT code (190 atoms): 43 s on one H100.", "HSE06 relaxations and searches for lower states under strain of the perfect supercell, in the DFT code, 4 runs (190 atoms): 38 to 74 s each on one H200.", "HSE06 relaxations and searches for lower states under strain, in the DFT code, 3 runs (190 atoms): 160 to 177 s each on one H100.", "DD-r²SCAN relaxation and search for lower states of the perfect supercell, in the DFT code (190 atoms): 36 s on one H200.", "DD-r²SCAN relaxation and search for lower states, in the DFT code, 3 runs (190 atoms): 41 to 59 s each on one H100.", "r²SCAN relaxation and search for lower states of the perfect supercell, in the DFT code (190 atoms): 118 s on 8 vCPUs (AMD EPYC).", "r²SCAN relaxation and search for lower states, in the DFT code, 3 runs (190 atoms): 374 to 1,152 s each on 8 vCPUs (Intel Xeon)."]}